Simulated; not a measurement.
{"property": "wetting of a surface by a metal: the energies of its first pseudomorphic layers", "metal": "W", "substrate": "TiN(111), with a full layer of O in the places of the next N", "series": ["Whole layers on TiN(111), with a full layer of O in the places of the next N, by the metal", "Whole layers of W, by the substrate"], "slab": "The slab was cut from the bulk crystal, with 7 atomic layers, of which 4 are Ti. The lowest 3 are held at the bulk's places. A held layer of O covers its back. Its cell has 9 atoms. The full, ordered layer is an idealised ending.", "method": "Plane-wave PAW DFT, with a dipole correction, a 16×16 k-mesh and 0.15 eV of Gaussian smearing, from which the energies are extrapolated to none. r²SCAN+rVV10 (cutoff 570 eV) chose the structures. PBEsol (510 eV), rev-vdW-DF2 (510 eV) and RPBE (510 eV) relaxed those again wherever they give a value, with no wider search. All are on r²SCAN+rVV10's lattice. In the DFT code each final energy had a search for lower electronic states with collinear spins, which doesn't try every magnetic order. There is no spin–orbit, zero-point or thermal term, and no vibrations were calculated. The free atom is in each method's lowest state, which needn't be the real atom's.", "search": "Each layer has one atom in the face's smallest cell. It was relaxed from several symmetric places on each of the lowest stacks so far. Each method then relaxed the best again from a shifted start with no symmetry, while the other places may be saddles. The face's smallest cell allows nothing with a longer period, such as a slightly denser or looser layer, a dislocation, a ripple, or an alloy or antiferromagnetic order within a layer, any of which could lie lower. The clean face is unreconstructed too, which favours wetting where the real one reconstructs.", "definitions": "A layer's energy is the best stack's with it less the best without it, for each atom, over the unstrained bulk metal. If the first is negative, a whole layer is lower than large islands on this bare surface, so the metal wets it in equilibrium. If it's positive, this pseudomorphic layer alone doesn't wet.", "known_errors": "This method missed our own mark against measurements. In r²SCAN+rVV10 the first layer's sign gave the observed growth in 29 of 35 pairs, and wrongly said 'wets' in 1 and 'does not wet' in 5, while guessing that metals alone are wetted gets 29. Most of the latter misses are cobalt's. Real growth needn't be in equilibrium, and no nitride or carbide was among those pairs. On twelve of their own faces, metals' layers, which should be zero, were within 0.04 eV of it (about 1% of their cohesive energies). The smallest cell can hold a layer that isn't stable. ", "layers'_energies_over_the_bulk_metal_eV": {"layer 1": {"r²SCAN+rVV10": 2.67, "PBEsol": 2.58, "rev-vdW-DF2": 2.39, "RPBE": 2.45}, "layer 2": {"r²SCAN+rVV10": -0.01, "PBEsol": -0.01, "rev-vdW-DF2": -0.01, "RPBE": -0.02}, "layer 3": {"r²SCAN+rVV10": 0.72, "PBEsol": 0.68, "rev-vdW-DF2": 0.64, "RPBE": 0.59}}, "agreement_on_the_sign": {"layer 1": "all 4 methods agree", "layer 2": "too close to tell, as a value is within 0.04 eV of zero", "layer 3": "all 4 methods agree"}, "first_layer's_change_of_the_surface_energy_J_per_m2": {"r²SCAN+rVV10": 5.54, "PBEsol": 5.34, "rev-vdW-DF2": 4.96, "RPBE": 5.08}, "first_layer's_binding_against_free_atoms_eV": {"r²SCAN+rVV10": 5.68, "PBEsol": 6.57, "rev-vdW-DF2": 6.34, "RPBE": 5.2}, "free_atom's_unpaired_electrons": {"r²SCAN+rVV10": 6.0, "PBEsol": 6.0, "rev-vdW-DF2": 6.0, "RPBE": 6.0}, "bulk_metal_cohesive_energy_eV": {"r²SCAN+rVV10": 8.35, "PBEsol": 9.14, "rev-vdW-DF2": 8.73, "RPBE": 7.66}, "in_r²SCAN+rVV10": {"surface_cell_ang": [[2.587, -1.494], [0.0, 2.987]], "bulk_metal": "bcc, with a = 3.162 Å", "principal_strains_of_the_layers_percent": {"against its own bcc (110)": [15.7, -5.5], "against fcc (111) at the same volume per atom": [6.0, 6.0]}, "clean_slab": {"work_function_eV": 5.64}, "with 1 layer": {"neighbours_beneath_from_the_first_layer_up": ["1 O at 1.95 Å, and straight above O at a depth of 1.95 Å"], "top_layer's_other_places_over_this_one_eV": {"3 O at 2.22 Å, and straight above Ti at a depth of 2.71 Å": 0.82, "3 O at 2.22 Å, and straight above N at a depth of 3.88 Å": 1.1}, "bader_charges_from_the_first_layer_up_e": [0.39], "Hirshfeld_moments_from_the_first_layer_up_muB": [0.0], "top_layer's_d_band_centre_within_-10_to_8_eV_of_the_Fermi_level_eV": 0.19, "work_function_eV": 5.3, "atoms_ang": ["O 0.000 0.000 2.000", "Ti 1.725 0.000 2.950", "N 0.862 1.494 4.170", "Ti 0.000 0.000 5.389", "N 1.725 0.000 6.615", "Ti 0.862 1.494 7.853", "N 0.000 0.000 9.057", "Ti 1.725 0.000 10.215", "O 0.862 1.494 11.368", "W 0.862 1.494 13.321"]}, "with 2 layers": {"neighbours_beneath_from_the_first_layer_up": ["1 O at 2.16 Å, and straight above O at a depth of 2.16 Å", "2 W at 2.47 Å"], "bader_charges_from_the_first_layer_up_e": [0.34, -0.04], "Hirshfeld_moments_from_the_first_layer_up_muB": [0.0, 0.0], "top_layer's_d_band_centre_within_-10_to_8_eV_of_the_Fermi_level_eV": 0.26, "work_function_eV": 4.45, "atoms_ang": ["O 0.000 0.000 2.000", "Ti 1.725 0.000 2.950", "N 0.862 1.494 4.170", "Ti 0.000 0.000 5.389", "N 1.725 0.000 6.612", "Ti 0.862 1.493 7.836", "N -0.001 0.001 9.059", "Ti 1.724 0.000 10.240", "O 0.862 1.493 11.311", "W 0.874 1.473 13.470", "W 2.166 -0.766 15.442"]}, "with 3 layers": {"neighbours_beneath_from_the_first_layer_up": ["1 O at 2.08 Å, and straight above O at a depth of 2.08 Å", "2 W at 2.65 Å", "2 W at 2.55 Å, and straight above W at a depth of 4.26 Å"], "bader_charges_from_the_first_layer_up_e": [0.36, 0.02, -0.04], "Hirshfeld_moments_from_the_first_layer_up_muB": [0.0, 0.0, 0.0], "top_layer's_d_band_centre_within_-10_to_8_eV_of_the_Fermi_level_eV": 0.07, "work_function_eV": 4.72, "atoms_ang": ["O 0.000 0.000 2.000", "Ti 1.725 0.000 2.950", "N 0.862 1.494 4.170", "Ti 0.000 0.000 5.389", "N 1.724 0.000 6.612", "Ti 0.862 1.494 7.838", "N -0.001 0.001 9.058", "Ti 1.726 -0.002 10.230", "O 0.862 1.495 11.324", "W 0.867 1.485 13.400", "W 2.165 -0.763 15.588", "W 3.460 -3.006 17.658"]}}, "run_times": ["r²SCAN+rVV10 relaxation of a clean slab (9 atoms): 68 s on 16 vCPUs (AMD EPYC).", "r²SCAN+rVV10 relaxation of whole layers, with the search for lower states, in the DFT code, 22 runs (10 to 12 atoms): 71 to 882 s each on 8 vCPUs (AMD EPYC).", "r²SCAN+rVV10 relaxation of whole layers from a shifted start, with no symmetry, in the DFT code, 3 runs (10 to 12 atoms): 46 to 63 s each on 8 vCPUs (AMD EPYC).", "PBEsol relaxation of a clean slab (9 atoms): 6 s on 16 vCPUs (AMD EPYC).", "PBEsol relaxation of whole layers, with the search for lower states, in the DFT code, 3 runs (10 to 12 atoms): 30 to 91 s each on 8 vCPUs (AMD EPYC).", "PBEsol relaxation of whole layers from a shifted start, with no symmetry, in the DFT code, 3 runs (10 to 12 atoms): 30 to 44 s each on 8 vCPUs (AMD EPYC).", "rev-vdW-DF2 relaxation of a clean slab (9 atoms): 8 s on 16 vCPUs (AMD EPYC).", "rev-vdW-DF2 relaxation of whole layers, with the search for lower states, in the DFT code, 3 runs (10 to 12 atoms): 31 to 101 s each on 8 vCPUs (AMD EPYC).", "rev-vdW-DF2 relaxation of whole layers from a shifted start, with no symmetry, in the DFT code, 3 runs (10 to 12 atoms): 36 to 48 s each on 8 vCPUs (AMD EPYC).", "RPBE relaxation of a clean slab (9 atoms): 7 s on 16 vCPUs (AMD EPYC).", "RPBE relaxation of whole layers, with the search for lower states, in the DFT code, 3 runs (10 to 12 atoms): 30 to 97 s each on 8 vCPUs (AMD EPYC).", "RPBE relaxation of whole layers from a shifted start, with no symmetry, in the DFT code, 3 runs (10 to 12 atoms): 24 to 44 s each on 8 vCPUs (AMD EPYC).", "r²SCAN+rVV10 single point of a clean slab, with the search for lower states, in the DFT code (9 atoms): 57 s on 16 vCPUs (AMD EPYC).", "r²SCAN+rVV10 states of a free atom in the DFT code (1 atoms): 43 s on 8 vCPUs (AMD EPYC).", "r²SCAN+rVV10 relaxation of a bulk metal in the DFT code (1 atoms): 11 s on 8 vCPUs (AMD EPYC).", "PBEsol single point of a clean slab, with the search for lower states, in the DFT code (9 atoms): 28 s on 16 vCPUs (AMD EPYC).", "PBEsol states of a free atom in the DFT code (1 atoms): 14 s on 8 vCPUs (AMD EPYC).", "PBEsol relaxation of a bulk metal in the DFT code (1 atoms): 8 s on 8 vCPUs (AMD EPYC).", "rev-vdW-DF2 single point of a clean slab, with the search for lower states, in the DFT code (9 atoms): 32 s on 16 vCPUs (AMD EPYC).", "rev-vdW-DF2 states of a free atom in the DFT code (1 atoms): 27 s on 8 vCPUs (AMD EPYC).", "rev-vdW-DF2 relaxation of a bulk metal in the DFT code (1 atoms): 9 s on 8 vCPUs (AMD EPYC).", "RPBE single point of a clean slab, with the search for lower states, in the DFT code (9 atoms): 29 s on 16 vCPUs (AMD EPYC).", "RPBE states of a free atom in the DFT code (1 atoms): 16 s on 8 vCPUs (AMD EPYC).", "RPBE relaxation of a bulk metal in the DFT code (1 atoms): 8 s on 8 vCPUs (AMD EPYC)."]}